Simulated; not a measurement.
{"formula": "Mn6GaAl", "space_group": "P4/mmm", "property": "magnetocrystalline anisotropy and orbital moments", "method": {"name": "r²SCAN with spin–orbit coupling, in the projected form, by second variation, summed by tetrahedra, without the spins' canting", "program": "dft", "known_error": "On 20 ferromagnetic metals in our tests, given their measured structures and orders, it had the measured easy direction for 16 and the anisotropy constant within a factor of two for 10, but another order can reverse its sign. r²SCAN has no unique form for spins that can tilt. On 60 random magnets with small cells, in the DFT code but with smearing, older PAW data and coarser k-meshes, the spin–orbit part in its multicollinear form, which we trust less, differed from the projected form's by a median of 21%, and had the other sign for 6."}, "notes": ["The anisotropy is for 0 K, and includes the dipolar energy. We haven't tested the orbital moments against measurements.", "The remaining notes are on the crystal's structure and ground state.", "r²SCAN can give a metal moments that are too large, or that the real one lacks, and can choose the wrong order.", "r²SCAN's large moments on Mn made several metals' volumes over 5% too large in our tests."], "caution": "The crystal's structure or ground state is in some doubt; see the notes after the results.", "values": {"anisotropy_constant_MJ_per_m3": -0.96, "anisotropy_energy_meV_per_magnetic_atom": -0.11, "easy_plane_at_right_angles_to": "c", "direction_is_clear_of_the_k_point_error": true, "orbital_moments_μB": {"spins along c": {"Mn1": 0.013, "Mn2": 0.006, "Mn3": 0.008, "Ga": 0.0}, "spins along a": {"Mn1": 0.009, "Mn2": 0.007, "Mn3": 0.008, "Ga": -0.002}}}, "structure": {"cell": {"a": 4, "c": 7.09}, "sites": [["Mn", "1a", 0, 0, 0], ["Mn", "1b", 0, 0, 0.5], ["Mn", "4i", 0, 0.5, 0.251], ["Ga", "1c", 0.5, 0.5, 0], ["Al", "1d", 0.5, 0.5, 0.5]], "relaxed_in": "r²SCAN", "starting_structure": "a guess, made by putting other elements into another crystal's structure, and relaxing or resizing it with learned potentials"}, "ground_state": {"method": "r²SCAN", "program": "dft", "energy_above_hull_meV_per_atom": 40, "magnetic_order": "antiferromagnetic"}, "notes_on_the_results": {"notes": ["In the calculated order, spins are opposed in half of the Mn2–Mn3 pairs at 2.67 Å and in all of the Mn1–Mn3 pairs at 2.68 Å. An element's sites are numbered as they come in the structure. The real crystal's pattern can be another.", "Spin–orbit coupling is added to the collinear state by second variation. In r²SCAN the spin moments within atomic spheres are Mn1 ±3.78; Mn2 ±3.27; Mn3 ±3.70 and ±3.30; Ga ±0.10; Al ±0.06 μB.", "The spins lie in the plane at right angles to c. Along c they cost 0.114 meV per magnetic atom more, so K = −0.96 MJ/m³, to within about 0.01 from the k-points and how they are summed.", "In meV per magnetic atom, the energy along a less that along c is made of +0.004 from spin–orbit coupling in second variation with smearing, −0.002 from removing the smearing and −0.116 from the dipolar fields between the atoms (without a sample's shape). Half the change in each element's spin–orbit energy is Mn +0.011, Ga −0.006, Al −0.001. That splits what two elements cause together equally between them, and would add up to the first part if second order were exact.", "Orbital moments are means over a site's atoms, projected on orthogonalised (Löwdin) atomic orbitals, in second variation, and positive where parallel to the atom's spin.", "The dipolar part is summed over the spin density of the run without spin–orbit coupling. It leaves out each atom's field on itself, taking an atom to be all the points that lie nearest to it. With touching spheres as the atoms, it would be −0.115 meV per magnetic atom, in place of −0.116.", "In its projected form, r²SCAN sees the spin density only along the direction that is being tested, so a tilt of the spins away from that direction has no exchange field. Symmetry lets the spins cant when they lie along some of these directions. The projected form leaves out the energy of that canting, which can exceed the whole anisotropy, and reverse its sign.", "The finest k-mesh has 1,944 points. The directions' energies are summed on it by tetrahedra, which have no smearing but converge more slowly with the k-mesh. The density, the spin and orbital moments and the elements' shares have a Gaussian smearing of 0.1 eV. The PAW data and the cutoff, of 528 eV, are the defaults of the DFT code.", "The remaining notes are on the crystal's structure and ground state.", "Learned potentials relaxed some other structures of this formula and put them higher, and DFT didn't calculate them, so one may still be lower.", "In its magnetic order, a distortion shifts atoms by up to 0.09 Å, which is averaged out in the structure that is given."]}, "run_times": {"this_property": ["r²SCAN single point (16 atoms, 243 k-points, spin-polarised): 33 s on 4 vCPUs (Intel Xeon).", "NumPy and SciPy, dipolar sum over the spin density: 7 s on 4 vCPUs (Intel Xeon).", "r²SCAN single point with force-theorem magnetic anisotropy, continued from the converged state (16 atoms, 243 k-points, 1,944-point k-mesh for the non-self-consistent bands, spin-polarised): 10 min on 4 vCPUs (Intel Xeon).", "Together these used 44 vCPU-minutes."]}}